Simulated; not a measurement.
{"film": "amorphous In–Si oxide (In:Si = 14:1)", "defect": "an oxygen vacancy", "series": "Oxygen vacancies in amorphous In–Si oxide (In:Si = 14:1), from site to site", "method": "Plane-wave PAW DFT in our DFT code, at the one k-point (¼, ¼, ¼) and at the film's own fixed lattice. r²SCAN found the structures, with the middle of a smooth cutoff at 330 eV in the searches and then at 540 eV. HSE06, DD-PBE0 and HISS are single points at those structures, at 510 eV. DD-PBE0 has 1/ε∞ = 0.252 of exact exchange, by the film's calculated ε∞, and HISS is a double range-separated hybrid. An even number of electrons was relaxed without spin, and then tested for a lower magnetic state in r²SCAN, but in the hybrids only at saddles with a narrow gap. \"HSE06, relaxed\" is no single point, but has each structure converged again in HSE06. At each charge DFT relaxed starting structures about the site, and for a full shell that stayed there a learned potential proposed more. The lowest form at the site was taken, which needn't be the lowest in the cell. Where hops were searched, it then settled, step by step, into any lower minimum that it reaches with its electrons kept, either over less than 0.2 eV or, if that minimum is no hop away, by a way no higher than its lowest hop. Values are for the settled form unless they say otherwise. A vacancy lies at that O site of the perfect film which is left over when all O are matched to those by the least movement, so it can move while trapped electrons stay on some of the same metals. An ionised one often settles at another site, and its main level then includes that move. Annealing, which wasn't done, would let an ionised one find lower sites and the glass close up further about it, and so raise its levels. Where no other start held two electrons, some moved metals or an O by 1 to 3 Å to make room for them, and how fast such a form arises is unknown. A hop moves an O or H by over 1.5 Å to another site, or changes what an H is bonded to. It keeps any trapped electrons at every minimum and saddle on its way, and in r²SCAN has a barrier back of at least 0.15 eV. Its barrier is r²SCAN's highest saddle over the start, with no zero-point energy or correction for images. Where it has several, those within 0.1 eV of that one were tested too, and some lower ones, as where its prefactor is large. Its rate adds the waiting time over any of them that lengthens the wait by a quarter or more in some method. An untested one may still be the slowest. A rate is along that one way, and counts no time in any minimum but the start. A hop's end may fall further. A single hop may be undone, so these aren't the activation energies of diffusion. Climbing-image nudged elastic bands (NEBs) ran towards the likeliest neighbouring minima. A saddle was sought at each hump, and any that converged was relaxed down both sides, until saddles, or NEBs with no hump, joined the two ends, or a few rounds had run. The lowest hops found are given, with each sort of end in turn. Rates are from harmonic transition-state theory with quantum modes and no thermal expansion, times Skodje and Truhlar's tunnelling factor for a parabolic barrier. A prefactor is one saddle's rate divided by exp(−barrier/kT), so it includes the zero-point energy, which the barrier leaves out. Every method's rate has r²SCAN's prefactor, in which any other mode within 15 cm⁻¹ of zero counts as 15. The modes are the whole cell's, at the lower cutoff. Structures and charges are r²SCAN's. A metal counts as bonded to O and to H within 2.65 and 2.45 Å for In and 2.15 and 1.95 Å for Si. A bond to O is broken or made if it passes that by 0.15 Å on both sides. Coordinates are in Å from the O, the vacant site, the H or the middle of two H.", "film's_making": "The film is modelled by 6 cubic and periodic cells of 152 atoms, with no surface and no hydrogen of their own. They're fully oxidised (In at +3, Si at +4), so no cation dopes them, and they have no carriers. A learned potential cooled each from a melt, at 30 K/ps from 1,900 to 700 K, at no pressure. Its cations began mixed at random, and cells so small can't show whether they would separate. 1 more of this film's cells was dropped for beginning to crystallise. r²SCAN relaxed the cells to zero pressure, though a cube keeps a shear stress, mostly of 1 to 2 GPa, and aged them: it put a vacancy (neutral, and +2) or a proton at each O, or a hydride beside each metal atom, relaxed, undid that and relaxed again, and kept forms that were over 0.04 eV lower with no O–O or metal–metal bond. A wider search can still find lower ones. A sputtered or ALD film isn't made so, and its structure may differ.", "known_errors": "A random sample of defects was repeated, across some tens of amorphous oxides of In or Sn with various other cations. At the same structures, 55 r²SCAN barriers differed in VASP by 0.04 eV (root mean square; 5% of their mean). Against the RPA at the same structures, 227 barriers differed by 14% of their mean in r²SCAN, 8% in HSE06, 7% in DD-PBE0 and 18% in HISS (root mean squares). On average r²SCAN's were 7% lower, and HISS's 7% higher. The following tests are of the same methods in amorphous In–Ga–Zn oxides, and not in this film. At 34 sites r²SCAN's search was repeated with twice the effort and another seed. Of their 50 lowest barriers, 37 stayed within 0.05 eV. The rest moved by a median of 24%, and three several-fold, mostly as the defect began in another form. At the full cutoff and with opposite finite differences, 12 hops' r²SCAN prefactors moved by 0.08 of a decade (root mean square; 20%), but the harmonic approximation itself wasn't tested. Converged again in cells eight times as large, in r²SCAN at the lower cutoff, 61 barriers moved by 0.10 eV (root mean square; 12% of their mean), and most where the defect rearranges the film widely. Nine more had saddles whose filled level lay over r²SCAN's conduction edge or within 0.3 eV of it, and at least four of those ionised. Even with their electrons kept at the defect, the nine fell by 25% on average (17% in HSE06 at those structures), and two by over 75%. ", "lab_check": "Nothing that this method gives for defects in this film has been checked against measurements. Against six measured amorphous oxides with Sn or Mg, HSE06's gaps were on average 31% too narrow, and HISS's and DD-PBE0's 12 and 15% off (root mean squares). What follows is of the same method in oxides of In, Ga and Zn alone. We found no measured barrier or rate that is known to be this defect's, so these values are unchecked. Models of films' anneals and transistors' drift that were built on like calculations have missed their tests against measurements.", "cell": {"atoms": "In56 Si4 O92", "side_Å": 12.57, "film's_density_g/cm³": 6.66}, "site": "cell 3, site 77 (In3), an O that was chosen at random, apart from its cell's others", "charges": [{"charge": "+2", "start": {"vacant_O_site_in_the_perfect_film,_which_isn't_the_chosen_one": {"its_metals_(and_how_many_O_each_has)": "In at 2.10 Å (6 O), In at 2.19 Å (6 O), In at 2.22 Å (5 O), In at 2.49 Å (5 O)", "Bader_charge_e": -1.27, "electron's_potential_energy_over_the_mean_at_O_eV": -0.19}}, "search": "21 relaxations at neighbouring places, 75 NEBs and 76 saddles", "hops": [{"hop": "the vacancy moves", "saddles_on_the_way": 3, "at_the_highest": "a rearrangement on the way", "film's_change": {"furthest_move": "O by 1.54 Å", "move_over_0.5_Å": "18 O and 2 In", "bonds_broken": "16 In–O", "bonds_made": "12 In–O"}, "saddle": {"its_unstable_mode_moves_most": "O", "moving_O's_metals": "In at 2.08 Å (6 O), In at 2.09 Å (6 O), In at 2.14 Å (6 O)", "atoms_within_3.5_Å_of_the_moving_O_xyz": "O 0.00 0.00 0.00; In 1.53 1.21 -0.74; In 0.55 -1.89 0.70; In -2.13 0.03 -0.20; O -1.73 0.52 1.94; O -1.75 -2.16 0.09; In 0.24 1.66 2.22; O 1.46 -0.19 2.40; O 1.91 -0.47 -2.16; O 0.21 1.98 -2.23; O 0.76 2.96 0.36; O -2.01 -0.45 -2.33; In 0.02 0.00 -3.12; O 2.74 -1.62 0.68; O 3.09 0.99 0.75; Si 2.93 -0.33 1.69; O -2.43 2.19 -1.06", "imaginary_wavenumber_cm⁻¹": 54}, "end": {"metals_about_the_emptied_site": "In3"}, "end_over_the_start_eV": {"r²SCAN": -0.64, "HSE06": -0.99, "DD-PBE0": -1.0, "HISS": -1.34, "HSE06, relaxed": -1.0}, "barrier_eV": {"r²SCAN": 0.3, "HSE06": 0.0, "DD-PBE0": 0.0, "HSE06, relaxed": 0.0}, "barrier's_range_across_methods": {"eV": 0.62}, "zero-point_change_eV": 0.08, "other_saddles_that_slow_it": [{"over_r²SCAN's_highest_eV": {"r²SCAN": -0.06, "HSE06": -0.14, "DD-PBE0": -0.14, "HISS": -0.2}, "imaginary_wavenumber_cm⁻¹": 104, "zero-point_change_eV": 0.11, "prefactor_THz": {"100 °C": 0.073, "250 °C": 0.12, "400 °C": 0.15}}, {"over_r²SCAN's_highest_eV": {"r²SCAN": -0.08, "HSE06": -0.16, "DD-PBE0": -0.15, "HISS": -0.21}, "imaginary_wavenumber_cm⁻¹": 62, "zero-point_change_eV": 0.12, "prefactor_THz": {"100 °C": 0.044, "250 °C": 0.074, "400 °C": 0.093}}], "rates": {"100 °C": {"prefactor_THz": 0.2, "log10_of_the_rate_per_second": {"r²SCAN": 7.0}}, "250 °C": {"prefactor_THz": 0.3, "log10_of_the_rate_per_second": {"r²SCAN": 8.2}}, "400 °C": {"prefactor_THz": 0.36, "log10_of_the_rate_per_second": {"r²SCAN": 8.9}}}, "notes": ["No rate is given where the highest saddle counted, with its zero-point energy, is under 2kT, or where it would pass kT/h, as the theory then fails.", "Its rates count the other saddles given too, while the barrier and the prefactor beside them are those of r²SCAN's highest alone. A height over it is from single points at both saddles, as the search left them, with spin tested only at a narrow gap. Relaxed HSE06 takes HSE06's."]}, {"hop": "the vacancy moves", "saddles_on_the_way": 3, "film's_change": {"furthest_move": "O by 1.86 Å", "move_over_0.5_Å": "10 O, 3 In and 1 Si", "bonds_broken": "11 In–O", "bonds_made": "5 In–O"}, "saddle": {"its_unstable_mode_moves_most": "O", "moving_O's_metals": "In at 2.14 Å (5 O), In at 2.18 Å (6 O), In at 2.33 Å (6 O)", "atoms_within_3.5_Å_of_the_moving_O_xyz": "O 0.00 0.00 0.00; In 1.08 1.16 -1.44; In -1.71 1.18 0.67; In 0.09 -1.44 1.83; O 0.07 -0.01 -2.88; In -1.00 -2.50 -1.18; O -0.31 2.33 1.77; O -1.43 -2.48 0.79; O -1.70 -0.23 2.46; O 1.64 -2.51 0.87; In 1.60 1.68 2.19; O -2.12 2.12 -1.15; In -2.02 0.31 -2.53; O 1.38 -0.26 3.01; O 0.52 3.21 -0.87; O 3.08 1.14 -0.82; O -3.48 0.00 0.32", "imaginary_wavenumber_cm⁻¹": 74}, "end": {"metals_about_the_emptied_site": "In2Si"}, "end_over_the_start_eV": {"r²SCAN": 0.07, "HSE06": -0.18, "DD-PBE0": -0.18, "HISS": -0.43, "HSE06, relaxed": -0.19}, "barrier_eV": {"r²SCAN": 0.45, "HSE06": 0.2, "DD-PBE0": 0.2, "HISS": -0.03, "HSE06, relaxed": 0.21}, "barrier's_range_across_methods": {"eV": 0.48, "percent_of_their_mean": 234}, "zero-point_change_eV": 0.07, "other_saddles_that_slow_it": [{"over_r²SCAN's_highest_eV": {"r²SCAN": -0.15, "HSE06": -0.07, "DD-PBE0": -0.06, "HISS": 0.01}, "imaginary_wavenumber_cm⁻¹": 117, "zero-point_change_eV": 0.04, "prefactor_THz": {"100 °C": 1.3, "250 °C": 1.6, "400 °C": 1.8}}, {"over_r²SCAN's_highest_eV": {"r²SCAN": -0.28, "HSE06": -0.17, "DD-PBE0": -0.17, "HISS": -0.1}, "imaginary_wavenumber_cm⁻¹": 54, "zero-point_change_eV": 0.04, "prefactor_THz": {"100 °C": 0.33, "250 °C": 0.41, "400 °C": 0.44}}], "rates": {"100 °C": {"prefactor_THz": 0.52, "log10_of_the_rate_per_second": {"r²SCAN": 5.7, "HSE06": 8.9, "DD-PBE0": 9.0, "HSE06, relaxed": 8.9}, "range_in_decades": 3.3}, "250 °C": {"prefactor_THz": 0.74, "log10_of_the_rate_per_second": {"r²SCAN": 7.5, "HSE06": 9.9, "DD-PBE0": 9.9, "HSE06, relaxed": 9.8}, "range_in_decades": 2.3}, "400 °C": {"prefactor_THz": 0.86, "log10_of_the_rate_per_second": {"r²SCAN": 8.6, "HSE06": 10.3, "DD-PBE0": 10.3, "HSE06, relaxed": 10.3}, "range_in_decades": 1.8}}, "notes": ["No rate is given where the highest saddle counted, with its zero-point energy, is under 2kT, or where it would pass kT/h, as the theory then fails.", "Its rates count the other saddles given too, while the barrier and the prefactor beside them are those of r²SCAN's highest alone. A height over it is from single points at both saddles, as the search left them, with spin tested only at a narrow gap. Relaxed HSE06 takes HSE06's."]}, {"hop": "the vacancy moves", "saddles_on_the_way": 3, "film's_change": {"furthest_move": "O by 3.45 Å", "move_over_0.5_Å": "13 O and 3 In", "bonds_broken": "15 In–O", "bonds_made": "10 In–O"}, "saddle": {"its_unstable_mode_moves_most": "O", "moving_O's_metals": "In at 2.06 Å (5 O), In at 2.15 Å (5 O), In at 2.25 Å (6 O)", "atoms_within_3.5_Å_of_the_moving_O_xyz": "O 0.00 0.00 0.00; In 1.43 -0.58 -1.37; In -0.70 -1.10 1.71; In -1.93 1.14 0.20; O -0.78 1.51 1.96; O -2.56 -0.85 0.72; O 2.17 -1.87 0.11; O -2.41 0.49 -1.86; In 1.02 2.48 1.54; O 0.48 -0.17 -3.22; In -2.60 -1.70 -1.19; O 0.15 -3.02 1.60", "imaginary_wavenumber_cm⁻¹": 58}, "end": {"metals_about_the_emptied_site": "In4"}, "end_over_the_start_eV": {"r²SCAN": -0.25, "HSE06": -0.59, "DD-PBE0": -0.6, "HISS": -1.0, "HSE06, relaxed": -0.61}, "barrier_eV": {"r²SCAN": 0.53, "HSE06": 0.17, "DD-PBE0": 0.17, "HISS": -0.19, "HSE06, relaxed": 0.16}, "barrier's_range_across_methods": {"eV": 0.72, "percent_of_their_mean": 430}, "zero-point_change_eV": 0.1, "other_saddles_that_slow_it": [{"over_r²SCAN's_highest_eV": {"r²SCAN": -0.17, "HSE06": -0.02, "DD-PBE0": -0.02, "HISS": 0.1}, "imaginary_wavenumber_cm⁻¹": 83, "zero-point_change_eV": 0.05, "prefactor_THz": {"100 °C": 0.34, "250 °C": 0.44, "400 °C": 0.49}}], "rates": {"100 °C": {"prefactor_THz": 0.057, "log10_of_the_rate_per_second": {"r²SCAN": 3.6, "HSE06": 8.4, "DD-PBE0": 8.5, "HSE06, relaxed": 8.6}, "range_in_decades": 4.9}, "250 °C": {"prefactor_THz": 0.09, "log10_of_the_rate_per_second": {"r²SCAN": 5.9, "HSE06": 9.2, "DD-PBE0": 9.3, "HSE06, relaxed": 9.4}, "range_in_decades": 3.5}, "400 °C": {"prefactor_THz": 0.11, "log10_of_the_rate_per_second": {"r²SCAN": 7.1, "HSE06": 9.7, "DD-PBE0": 9.7, "HSE06, relaxed": 9.8}, "range_in_decades": 2.7}}, "notes": ["No rate is given where the highest saddle counted, with its zero-point energy, is under 2kT, or where it would pass kT/h, as the theory then fails.", "Its rates count the other saddle given too, while the barrier and the prefactor beside them are those of r²SCAN's highest alone. A height over it is from single points at both saddles, as the search left them, with spin tested only at a narrow gap. Relaxed HSE06 takes HSE06's."]}]}, {"charge": "0", "start": {"vacant_O_site_in_the_perfect_film": {"its_metals_(and_how_many_O_each_has)": "In at 2.07 Å (5 O), In at 2.08 Å (6 O), In at 2.16 Å (5 O)", "Bader_charge_e": -1.28, "electron's_potential_energy_over_the_mean_at_O_eV": 0.39}, "trapped_electrons": {"of_the_highest_filled_level": "In with 4 O has 22% (and gains 0.60 e), In with 4 O has 18% (and gains 0.54 e)", "closest_of_those_metals": "In–In at 2.85 Å, against 3.65 in the perfect film"}}, "search": "14 relaxations at neighbouring places, 16 NEBs and 16 saddles", "ionising": "It can give electrons to the conduction band. In r²SCAN the lowest such way found has its top 0.27 eV over the start. That is only an upper bound, and has no rate, since the band lies well over its true edge at this k-point.", "hops": "None with a converged saddle and its electrons trapped all the way was found within about 3.5 eV, which doesn't show that there is none.", "notes": ["The search went on past any minimum in which its electrons stayed on the same two metals, or in the same lone pair of a Sn, Sb or Ge, and counted that as its own site."]}], "note_on_the_runs": "A run of rough relaxations has up to four, with the time of all and the steps of the longest.", "run_times": ["rough r²SCAN relaxations of a search, in our DFT code, 12 runs (151 atoms): 166 to 1,142 s each on 4 vCPUs (AMD EPYC, Intel Xeon).", "rough r²SCAN bands, with their saddles and descents, in our DFT code, 91 runs (151 atoms): 128 to 3,407 s each on 4 vCPUs (AMD EPYC, Intel Xeon).", "r²SCAN saddle search and single point, in our DFT code, 4 runs (151 atoms): 258 to 318 s each on 8 vCPUs (AMD EPYC, Intel Xeon).", "single points in HSE06, DD-PBE0, HISS, with the search for lower states, in our DFT code, 6 runs (151 atoms): 35 to 40 s each on one H100.", "HSE06 saddle search and single point, in our DFT code, 3 runs (151 atoms): 26 to 31 s each on one H100.", "r²SCAN relaxation and single point, in our DFT code, 3 runs (151 atoms): 141 to 478 s each on 8 vCPUs (AMD EPYC, Intel Xeon).", "HSE06 relaxation and single point, in our DFT code, 3 runs (151 atoms): 21 to 26 s each on one H100.", "the whole cell's rough r²SCAN force constants, by finite differences, in our DFT code, 10 runs (151 atoms): 128 to 165 s each on one H100.", "single points in r²SCAN, HSE06, DD-PBE0, HISS, with the search for lower states, in our DFT code, 9 runs (151 atoms): 38 to 78 s each on one H100."]}